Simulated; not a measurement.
{"formula": "FrTl2Cl3", "space_group": "I4/mmm", "property": "Bader charges", "method": {"name": "r²SCAN+rVV10, with Bader's analysis of the density", "program": "our DFT code", "known_error": "In our tests on over 100 crystals, our DFT code's and VASP's mean charges of an element differed by 0.01 e in the median, and by about 0.3 e at most, in perchlorates, where our DFT code's match a calculation with all the electrons."}, "notes": ["Sites are numbered by element in the order of the structure's list, and are given only where an element's atoms differ by 0.05 e or more.", "A Bader charge is not an oxidation state: in a salt it's usually smaller, and in an alloy it also counts how the atoms share the space.", "Our own script averages the atoms' charges, and gives any maximum of the density on a bond between two like atoms of a non-metal or metalloid to those atoms.", "The values leave out spin–orbit coupling.", "The remaining notes are on the crystal's structure and ground state.", "Nearly all the compounds of Fr from which the hull is built are copies of like elements' compounds, so a missing competing phase is likelier than usual.", "Without spin–orbit coupling, the gap in r²SCAN+rVV10 of a halide of Tl or Pb is typically about 10% too narrow.", "With spin–orbit coupling a gap in r²SCAN+rVV10 is usually too narrow, so it needn't be nearer the real one than the gap without."], "structure": {"cell": {"a": 4.709, "c": 19.693}, "sites": [["Fr", "2a", 0, 0, 0], ["Tl", "4e", 0, 0, 0.3314], ["Cl", "2b", 0, 0, 0.5], ["Cl", "4e", 0, 0, 0.1774]], "relaxed_in": "r²SCAN+rVV10", "starting_structure": "a guess, made by putting other elements into another crystal's structure, with its cell estimated from like compounds, by learned potentials and a fit to DFT's volumes"}, "values": {"mean_charges_e": {"Fr": 0.86, "Tl": 0.74, "Cl": -0.78}, "charges_of_unlike_sites_e": {"Cl1": -0.82, "Cl2": -0.75}, "mean_basin_volumes_Å3": {"Fr": 41.5, "Tl": 34.8, "Cl": 35.2}}, "ground_state": {"method": "r²SCAN+rVV10", "program": "our DFT code", "energy_above_hull_meV_per_atom": 72, "magnetic_order": "none"}, "run_times": {"this_property": ["Our DFT code, r²SCAN+rVV10 single point with Bader charges (6 atoms, 243 k-points): 10 s on 4 vCPUs (AMD EPYC)."]}}